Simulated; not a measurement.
{"formula": "LaPtAgSn2", "space_group": "P4/nmm", "property": "orbital make-up of the electronic states", "method": {"name": "r²SCAN, with Löwdin's projections of the states", "program": "our DFT code", "known_error": "In our tests on 61 crystals, our DFT code and VASP agreed within 0.05 eV on a centre and 1 point on a share nine times in ten, but another choice of orbitals often changes a share by 10 to 60% of itself, and typically moves a centre by 0.1 eV, or by 0.3 for an early metal's d and 0.7 for a metal's p."}, "notes": ["Our DFT code projects the states on free atoms' orbitals, made orthogonal by Löwdin's method, and our own script averages over energy, so counts and shares are approximate.", "A shell's centre is the mean energy of the middle 80% of its filled states, over all its element's atoms, and its marks are the means around their 10% and 90% points. Its count includes its share of the bonds, so a formally empty shell has one too.", "Energies are from the Fermi level, and states are counted down to −12 eV, or −17 for La 5d, Sn 5s and Sn 5p. A shell may have gaps between its marks, so its centre is a mean and needn't be a level. Weight in a distant band can pull a mark far out, and the centre too.", "Densities of states are of both spins, and are converged to about 5%, except beside narrow peaks and in dips. Those at the Fermi level are averaged over about 0.1 eV, so beside a steep edge they take in its tail.", "The rest of the states lies in shells that aren't named, such as most elements' outer s, or in no orbital, as between the atoms. Most metals' empty p shells aren't projected on, so their neighbours' counts and shares take in part of that weight.", "The d shell of La is wide enough to take in part of the neighbours' states, so its weight in the filled states and at the Fermi level can be too high.", "The f shell of La is empty in the free atom, so its count is mixed in from other states, and its weight in the filled states and at the Fermi level depends much on the projection.", "These states are calculated without spin–orbit coupling, which would split Pt 5d and Sn 5p."], "values": {"filled_shells": {"La 5d": {"electrons_per_atom": 2.1, "centre_eV": -2.26, "lower_mark_eV": -6.9, "upper_mark_eV": -0.4}, "La 4f": {"electrons_per_atom": 0.2, "centre_eV": -1.56, "lower_mark_eV": -4.9, "upper_mark_eV": -0.2}, "Pt 5d": {"electrons_per_atom": 9.0, "centre_eV": -3.82, "lower_mark_eV": -5.3, "upper_mark_eV": -2.2}, "Ag 4d": {"electrons_per_atom": 9.8, "centre_eV": -5.07, "lower_mark_eV": -5.7, "upper_mark_eV": -4.2}, "Sn 5s": {"electrons_per_atom": 1.4, "centre_eV": -7.8, "lower_mark_eV": -9.8, "upper_mark_eV": -2.6}, "Sn 5p": {"electrons_per_atom": 2.9, "centre_eV": -3.03, "lower_mark_eV": -6.2, "upper_mark_eV": -0.6}}, "states_at_the_fermi_level_per_eV_per_atom": 0.35, "mean_states_per_eV_per_atom_in_ranges_from_the_fermi_level": {"−1.5 to 0 eV": 0.53, "−0.3 to 0 eV": 0.37, "0 to 0.3 eV": 0.35, "0 to 1.5 eV": 0.38}, "shares_at_the_fermi_level_percent": {"Sn 5p": 38, "La 5d": 29, "Pt 5d": 10, "La 4f": 6, "Sn 5s": 5, "Ag 4d": 3, "the rest": 9}, "states_at_the_fermi_level_per_eV_per_atom_of_its_element": {"La 5d": 0.5, "La 4f": 0.11, "Pt 5d": 0.19, "Ag 4d": 0.056, "Sn 5s": 0.043, "Sn 5p": 0.33}}, "structure": {"origin_choice": 2, "cell": {"a": 4.599, "c": 11.136}, "sites": [["La", "2c", 0.25, 0.25, 0.2546], ["Pt", "2c", 0.25, 0.25, 0.6226], ["Ag", "2a", 0.75, 0.25, 0], ["Sn", "2b", 0.75, 0.25, 0.5], ["Sn", "2c", 0.25, 0.25, 0.858]], "relaxed_in": "r²SCAN", "starting_structure": "a guess, made by putting other elements into another crystal's structure, and relaxing or resizing it with learned potentials"}, "ground_state": {"method": "r²SCAN", "program": "our DFT code", "energy_above_hull_meV_per_atom": 0, "magnetic_order": "none"}, "notes_on_the_results": {"notes": ["Within 1.5 eV of the Fermi level the density of states, per eV and atom and averaged over about 0.1 eV, is highest (0.95) at the upper end of that range. Within 1.5 eV of the Fermi level it is lowest (0.29) at +0.90 eV."]}, "run_times": {"this_property": ["Our DFT code, r²SCAN single point with density of states (10 atoms, 256 k-points, 1,176-point k-mesh for the density of states): 23 s on 16 vCPUs (AMD EPYC)."]}}